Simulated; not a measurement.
{"formula": "La4IrIn", "space_group": "C2/c", "property": "magnetic ground state among collinear orders", "method": {"name": "r²SCAN", "program": "dft", "known_error": "On metals with no moment on V to Ni or in an f shell in our tests, it told rightly whether a magnet has a net moment or is an antiferromagnet in 4 of 7, gave moments to 7 of 18 that have no magnetic order, and made weak magnets' moments several times too large. Its competing phases and elements may have used any of our builds. Put on one zero, their energies agreed within 0.13 meV per atom in nine of ten, but about one magnetic run in fifty ended in another state."}, "notes": ["The moments are spins alone, and a site's is that within a sphere whose radius is about 0.4 of its atom's shortest bond.", "A label such as La1 counts that element's sites, in the structure's order.", "The values with spin–orbit coupling rest on a further run, with no atom moved and the spins started along c. All the others leave it out.", "The polarisation is averaged over about 0.1 eV."], "caution": "Some of these results are doubtful; see the notes after them.", "values": {"magnetic_order": "ferromagnetic", "kind_of_order_is_decided_in_this_method": false, "net_moment_μB_per_formula_unit": 0.6, "magnetisation_T": 0.037, "site_moments_μB": {"La1": 0.09}, "spin_polarisation_at_fermi_level_percent": 2, "with_spin_orbit": {"net_spin_moment_μB_per_formula_unit": 0.59}, "without_it_on_the_same_k_points": {"net_spin_moment_μB_per_formula_unit": 0.6}, "list_of_orders": [{"order": "parallel spins", "energy_meV_per_magnetic_atom": 0}, {"order": "no moments", "energy_meV_per_magnetic_atom": 18.6}]}, "structure": {"cell": {"a": 9.071, "b": 14.647, "c": 6.255, "beta": 114.22}, "sites": [["La", "8f", 0.1141, 0.1823, 0.0738], ["La", "8f", 0.2268, 0.4316, 0.347], ["Ir", "4e", 0, 0.0019, 0.25], ["In", "4e", 0, 0.6219, 0.25]], "relaxed_in": "r²SCAN", "starting_structure": "a guess, made by putting other elements into a known structure and scaling its cell"}, "ground_state": {"method": "r²SCAN", "program": "dft", "energy_above_hull_meV_per_atom": 64}, "notes_on_the_results": {"notes": ["A rougher run with slight opposed spins ended close enough in energy to parallel spins that those may not be the lowest, so the kind of order isn't decided.", "By their coarse meshes of k-points, the list's energies can be several meV off.", "Another structure of this formula, one built by analogy with a form of Gd₄IrIn, in space group F-43m, lies 60 meV per atom below the crystal.", "DFT often gives a metal weak moments that the real one lacks, so this one's may not be real.", "This is the lowest state found from seven collinear starts. The list's distances and energies, per magnetic atom, are from rougher runs with fewer k-points, on the structure relaxed from parallel spins. With the two compared states relaxed and with the full k-points, the best other state lies 13.5 meV per magnetic atom higher. Most of the moment lies outside the spheres of the atoms that count as magnetic, so these energies aren't couplings between those atoms' spins. One rougher run, whose opposed spins are slight within the atomic spheres, ended 4.4 meV per magnetic atom above parallel spins, and isn't counted among the other states. So parallel spins may lead by less or not at all. The atoms that count as magnetic here are half of the La."]}}